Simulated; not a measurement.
{"material": "P4mm BaTiO₃(100) on R-3m NaTmS₂(10-14)", "family": "junctions of semiconductors and insulators", "design": {"substrate": "NaTmS2", "film": "BaTiO3", "fit": 1}, "method": "One abrupt interface between two stoichiometric slabs in vacuum, at 0 K, with the film strained to the substrate. Each crystal was relaxed beforehand in r²SCAN+rVV10 in VASP. The learned potential PET-MAD ranked its faces and endings, and with D3 chose the arrangement, and but for a ferromagnet set the film's thinning and inner displacements and each slab's far face, which DFT holds as they are. r²SCAN+rVV10 in our DFT code (PAW, 480 eV, dipole correction) relaxed up to 6 Å on each side of the interface, and the same atoms of each slab alone, for up to three pairs of endings. The values are those of the pair with the highest work of separation less what its two cuts cost in the potential. Band edges are those of the unstrained bulk crystals in HSE06, plus any spin–orbit shift from r²SCAN in VASP, lined up by the atoms' potentials in each slab's middle, and followed to the interface along any field there.", "check_against_measurements": {"summary": "The valence offsets were compared with published measurements on 103 pairs, whatever face was measured, and the conduction offsets on 40, many of them derived from measured gaps. They were 0.91 and 0.93 eV off (root mean square). Half of the valence offsets were within 0.38 eV, but 19 missed by over 1 eV, and the worst by 3.9 eV. Sorted afterwards, those with a face that is said to be made neutral by a partly filled plane, or with a warning of a field, did no better than predicting no change, and those with a gap of over 6 eV were about 1.2 eV off. The work and the dipole are unchecked. About a fifth of the library was added after this comparison: most of its magnets, ordered alloys and semimetals, every crystal of over 24 atoms, and those with Pr, Nd or a noble gas.", "properties": {"valence offset": {"bar": "missed, with a mean error in a change of 0.92 eV, against a bar of 0.35 and 1.76 for predicting no change", "least_change_taken_as_resolved": "0.95 eV"}, "conduction offset": {"bar": "missed, with a mean error in a change of 0.70 eV, against a bar of 0.35 and 1.42 for predicting no change", "least_change_taken_as_resolved": "0.95 eV"}}}, "known_limit": "Where our DFT code holds a lanthanide's 4f shell in the core, it uses pslibrary's PAW files with an added f projector. That projector was set by agreement with VASP, so a repeat in VASP isn't wholly independent. Where a line on other endings gives only their values, their warnings weren't printed. Such an ending may have a field, charge in its bands, next to no gap or rearranged atoms, as about half of those in a test of junctions did.", "warnings": ["The 4f electrons of Tm are held in the core, as for a trivalent atom.", "Nothing tests whether the two crystals would react, or whether this interface could be grown. Other faces, endings or oxygen contents can give very different values."], "caution": "Some of these results are doubtful; see the notes after them.", "substrate": {"formula": "NaTmS2", "space_group": "R-3m", "lattice_lengths_A": [3.896, 3.896, 19.649], "face": "(10-14)", "cells_in_the_ending": 1, "outer_planes_before_relaxing": "NaTmS₂, NaTmS₂ at 2.9 Å", "hse06_gap_eV": 3.17, "spin_orbit_coupling_included": true, "bare_ionisation_energy_eV": 5.76, "bare_electron_affinity_eV": 2.6}, "film": {"formula": "BaTiO3", "space_group": "P4mm", "lattice_lengths_A": [3.976, 3.976, 4.038], "face": "(100)", "cells_in_the_ending": 1, "outer_planes_before_relaxing": "TiO₂, BaO at 2.0 Å", "hse06_gap_eV": 3.28, "spin_orbit_coupling_included": true, "bare_ionisation_energy_eV": 7.44, "bare_electron_affinity_eV": 4.15}, "fit": "2 cells of BaTiO₃(100) on 1 of NaTmS₂(10-14), with [010] along [1-210], in 31.0 Å² and 78 atoms; the film is strained by −1.6% and −2.0% in the plane and +3.2% along its normal", "values": {"valence_offset_eV": -1.8, "conduction_offset_eV": -1.68, "work_of_separation_J_per_m2": 1.76, "shortest_distance_across_A": 2.36, "interface_dipole_eV": -0.12, "alignment": "staggered (type II), with the lower conduction edge in BaTiO₃ and the higher valence edge in NaTmS₂"}, "standard_errors": {}, "definitions": {"valence_offset_eV": "The film's valence edge less the substrate's.", "conduction_offset_eV": "The film's conduction edge less the substrate's.", "work_of_separation_J_per_m2": "The energy to part the interface into two relaxed slabs, with the film still strained.", "shortest_distance_across_A": "The shortest distance between an atom of the substrate and one of the film.", "interface_dipole_eV": "How far joining raises the film's levels against the substrate's, from where a common vacuum level puts them."}, "search": ["the learned potential PET-MAD, with D3's dispersion, relaxed 32 placings of 2 pairs of endings, and has a work of separation of 1.88 J/m² for this one", "NaTmS₂ ends, before relaxing and in one cell of its face, in NaTmS₂, NaTmS₂ at 2.9 Å", "BaTiO₃ ends, before relaxing and in one cell of its face, in TiO₂, BaO at 2.0 Å", "the potential has no spin, and was given Y in place of Tm"], "other_endings": ["in the same DFT with BaTiO₃ ending in BaO, TiO₂ at 2.0 Å, which ranks 0.70 J/m² behind: valence offset −2.26 eV, conduction offset −2.14 eV, dipole −4.27 eV and work of separation 1.06 J/m²"], "bonding": "shortest distance across 2.36 Å (Ti–S, the film's atom first); contacts within 1.17 times their covalent radii and 0.7 Å of both atoms' shortest: Ti–S 6.5 per nm² at 2.36–2.45 Å, O–Tm 12.9 per nm² at 2.48–2.53 Å", "structure": {"cell_A": [[3.896, 0.0, 0.0], [0.0, 7.946, 0.0], [0.0, 0.0, 51.2]], "symbols": "S Na Tm S S Na Tm S S Na Tm S S Na Tm S S Na Tm S S Na Tm S S Na Tm S Ba O Ti O O Ba O Ti O O Ba O Ti O O Ba O Ti O O Ba O Ti O O Ba O Ti O O Ba O Ti O O Ba O Ti O O Ba O Ti O O Ba O Ti O O", "substrate_atoms": 28, "positions_from_the_learned_potential_A": [[1.95, 6.44, 6.87], [0.0, 4.38, 7.0], [0.0, 0.28, 7.17], [1.95, 2.21, 7.08], [0.0, 0.43, 9.82], [1.95, 6.29, 9.81], [1.95, 2.36, 9.82], [3.9, 4.24, 9.91], [1.95, 2.41, 12.59], [0.0, 0.3, 12.67], [0.0, 4.28, 12.67], [1.95, 6.14, 12.75], [0.0, 4.32, 15.37], [1.95, 2.22, 15.45], [1.95, 6.19, 15.45], [3.9, 0.11, 15.53], [1.95, 6.23, 18.15], [0.0, 4.13, 18.23], [0.0, 0.15, 18.23], [1.95, 2.02, 18.32], [0.0, 0.17, 20.95], [1.95, 6.0, 21.01], [1.95, 2.11, 21.06], [0.0, 3.94, 21.29], [1.95, 1.98, 23.74], [3.89, 7.86, 23.88], [3.89, 3.92, 24.42], [1.95, 5.79, 23.75], [3.89, 3.9, 44.3], [1.94, 1.94, 44.33], [1.94, 1.9, 42.41], [1.94, 7.91, 42.41], [3.89, 1.94, 42.39], [3.89, 3.9, 40.34], [1.94, 1.94, 40.34], [1.94, 1.84, 38.35], [1.94, 0.01, 38.35], [3.89, 1.98, 38.35], [3.89, 3.89, 36.3], [1.94, 1.95, 36.3], [1.94, 1.84, 34.25], [1.94, 0.01, 34.25], [3.89, 1.98, 34.25], [3.89, 3.89, 32.19], [1.94, 1.95, 32.19], [1.93, 1.87, 30.23], [1.95, 7.95, 30.18], [3.9, 1.96, 30.18], [3.89, 3.93, 28.18], [1.94, 1.94, 28.15], [1.92, 1.93, 26.22], [1.95, 7.86, 26.2], [0.01, 2.02, 26.12], [3.89, 7.88, 44.3], [1.94, 5.91, 44.33], [1.94, 5.87, 42.41], [1.94, 3.94, 42.41], [3.89, 5.92, 42.39], [3.89, 7.87, 40.34], [1.94, 5.92, 40.34], [1.94, 5.82, 38.35], [1.94, 3.99, 38.35], [3.89, 5.95, 38.35], [3.89, 7.86, 36.3], [1.94, 5.92, 36.3], [1.94, 5.82, 34.25], [1.94, 3.99, 34.25], [3.89, 5.95, 34.25], [3.89, 7.86, 32.19], [1.94, 5.92, 32.19], [1.92, 5.83, 30.19], [1.95, 3.95, 30.19], [0.0, 5.94, 30.19], [3.89, 7.87, 28.19], [1.95, 5.9, 28.19], [1.92, 6.02, 26.13], [1.95, 3.87, 26.04], [0.01, 5.76, 26.13]], "relaxed_positions_A": [[1.95, 6.44, 6.87], [0.0, 4.38, 7.0], [0.0, 0.28, 7.17], [1.95, 2.21, 7.08], [0.0, 0.43, 9.82], [1.95, 6.29, 9.81], [1.95, 2.36, 9.82], [3.9, 4.24, 9.91], [1.95, 2.41, 12.59], [0.0, 0.3, 12.67], [0.0, 4.28, 12.67], [1.95, 6.14, 12.75], [0.0, 4.32, 15.37], [1.95, 2.22, 15.45], [1.95, 6.19, 15.45], [3.9, 0.11, 15.53], [1.95, 6.23, 18.15], [0.0, 4.13, 18.23], [0.0, 0.15, 18.23], [1.95, 2.02, 18.32], [-0.0, 0.19, 20.92], [1.95, 5.98, 20.95], [1.95, 2.1, 21.0], [-0.0, 3.89, 21.3], [1.95, 1.99, 23.69], [3.89, 7.85, 23.79], [3.89, 3.89, 24.38], [1.94, 5.75, 23.7], [3.89, 3.89, 44.25], [1.94, 1.93, 44.28], [1.94, 1.88, 42.36], [1.94, 7.9, 42.36], [3.89, 1.93, 42.34], [3.89, 3.88, 40.29], [1.94, 1.93, 40.29], [1.94, 1.83, 38.3], [1.94, 0.0, 38.3], [3.89, 1.97, 38.3], [3.89, 3.87, 36.25], [1.94, 1.93, 36.25], [1.94, 1.83, 34.2], [1.94, 0.0, 34.19], [3.89, 1.97, 34.19], [3.89, 3.87, 32.14], [1.94, 1.93, 32.14], [1.94, 1.86, 30.16], [1.94, 7.92, 30.13], [3.89, 1.93, 30.12], [3.89, 3.91, 28.12], [1.94, 1.92, 28.09], [1.93, 1.92, 26.13], [1.94, 7.84, 26.13], [0.0, 2.03, 26.06], [3.89, 7.86, 44.25], [1.94, 5.9, 44.28], [1.94, 5.86, 42.36], [1.94, 3.92, 42.36], [3.89, 5.91, 42.34], [3.89, 7.86, 40.29], [1.94, 5.91, 40.29], [1.94, 5.8, 38.3], [1.94, 3.98, 38.3], [3.89, 5.94, 38.3], [3.89, 7.85, 36.25], [1.94, 5.91, 36.25], [1.94, 5.8, 34.2], [1.94, 3.98, 34.19], [3.89, 5.94, 34.19], [3.89, 7.85, 32.14], [1.94, 5.91, 32.14], [1.95, 5.83, 30.12], [1.94, 3.93, 30.13], [-0.01, 5.92, 30.14], [3.89, 7.86, 28.11], [1.94, 5.88, 28.15], [1.94, 5.99, 26.04], [1.95, 3.85, 25.99], [-0.0, 5.71, 26.06]], "largest_force_eV_per_A": 0.04}, "notes_on_the_results": {"warnings": ["The slab of BaTiO₃ carries a field, by which its levels are put 0.27 eV higher at the interface than in its middle. The values are less sure for that.", "Alone, the slab of BaTiO₃ has states deep in its gap, as a face that isn't fully reconstructed does. Its bare levels, the dipole and the work may therefore be far from a real surface's."]}, "run_times": ["structure search with the learned potential PET-MAD and D3 (78 atoms): 270 s on 16 vCPUs (AMD EPYC).", "r²SCAN+rVV10 potentials and edges of a bulk crystal in our DFT code, 2 runs (4 to 5 atoms): 7 to 8 s each on 16 vCPUs (Intel Xeon).", "HSE06 band edges of a bulk crystal in our DFT code (4 atoms): 19 s on 16 vCPUs (AMD EPYC).", "HSE06 band edges of a bulk crystal in our DFT code (5 atoms): 14 s on 16 vCPUs (Intel Xeon).", "r²SCAN+rVV10 relaxation of a slab in our DFT code, 5 runs (28 to 78 atoms): 29 to 180 s each on 16 vCPUs (AMD EPYC, Intel Xeon).", "r²SCAN+rVV10 single point of a slab in our DFT code, 5 runs (28 to 78 atoms): 15 to 95 s each on 16 vCPUs (AMD EPYC, Intel Xeon)."]}